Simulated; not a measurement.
{"series": "Core-level shifts of the host's atoms around an interstitial guest in bulk 2H-MoS₂", "what_changes": "the guest and the charge, and with them at times the shape or the kind of site", "about": "These values are gathered from the members' own records, and the series may have further members that aren't given here. A pair of members is compared in the methods that have both. The methods disagree on it if two put it in opposite orders, each by more than any stated margin, and it's otherwise too close to tell if one is within that margin. Signs are counted likewise. A percentage is null where the mean size is within the margin. Agreement between methods doesn't show that they're right.", "quantities": [{"quantity": "the S 2p shift of any S that is bonded to H, or else of the defect's own S, or else of the one whose bonds it changes most, or if our count of bonds finds none, of the one within 5.5 Å that has the largest initial-state shift, against its own site in the perfect crystal (or, if it's on none, the mean of the sites), in eV", "methods_and_checks": ["Each is a ΔSCF shift in VASP, with a whole core hole, on r²SCAN's structure in a cell of 120 sites, and is positive for a higher binding energy. A small v is a vacancy. This method missed its lab check: r²SCAN's shifts of hosts' atoms were a mean 56% off those measured for the same bonds at surfaces, at interfaces and in films, mostly too large at charged defects and too small at neutral ones, and its shifts of guests were 89% off. That of Si–H in silicon had the wrong sign, and no metal's line was checked. In our tests on a few gas molecules, the frozen core of this PAW file for S made S 2p shifts about 6% larger than all-electron ΔSCF's in PySCF."], "members": [{"member": "H_i(+1)", "note": "The S is on or near a site of its own, 1.4 Å from the nearest part of the defect, and has 1 H at 1.37 Å and 3 Mo at 2.37 Å.", "r²SCAN": 2.13, "HSE06": 2.17, "PBEsol": 1.97}, {"member": "H_i(-1)", "note": "The S is on or near a site of its own, 1.4 Å from the nearest part of the defect, and has 1 H at 1.44 Å and 3 Mo at 2.43 to 2.74 Å. Another S shifts the other way, by -0.47 eV in r²SCAN.", "r²SCAN": 0.01, "HSE06": -0.01, "PBEsol": -0.03}], "agreement": {"margin": 0.1, "all methods": {"on_each_member's_sign": {"agree": 1, "disagree": 0, "too_close_to_tell": 1}, "on_each_pair's_order": {"agree": 1, "disagree": 0}}, "HSE06 against r²SCAN": {"on_each_member's_sign": {"agree": 1, "disagree": 0, "too_close_to_tell": 1}, "on_each_pair's_order": {"agree": 1, "disagree": 0}, "mean_difference": 0.01, "mean_absolute_difference_as_percent_of_the_mean_size": 2.8, "mean_absolute_difference_in_changes_between_members_as_percent_of_their_mean_size": 2.8}, "PBEsol against r²SCAN": {"on_each_member's_sign": {"agree": 1, "disagree": 0, "too_close_to_tell": 1}, "on_each_pair's_order": {"agree": 1, "disagree": 0}, "mean_difference": -0.1, "mean_absolute_difference_as_percent_of_the_mean_size": 9.3, "mean_absolute_difference_in_changes_between_members_as_percent_of_their_mean_size": 5.7}}}, {"quantity": "the Mo 3d shift of the defect's own Mo, or else of the one whose bonds it changes most, or if our count of bonds finds none, of the one within 5.5 Å that has the largest initial-state shift, against its own site in the perfect crystal (or, if it's on none, the mean of the sites), in eV", "methods_and_checks": ["Each is a ΔSCF shift in VASP, with a whole core hole, on r²SCAN's structure in a cell of 120 sites, and is positive for a higher binding energy. A small v is a vacancy. This method missed its lab check: r²SCAN's shifts of hosts' atoms were a mean 56% off those measured for the same bonds at surfaces, at interfaces and in films, mostly too large at charged defects and too small at neutral ones, and its shifts of guests were 89% off. That of Si–H in silicon had the wrong sign, and no metal's line was checked. In our test on one pair of gas molecules, the frozen core of this PAW file for Mo made the Mo 3d shift 7% larger than all-electron ΔSCF's in PySCF."], "members": [{"member": "H_i(+1)", "note": "The Mo is on or near a site of its own, 3.4 Å from the nearest part of the defect, and has 6 S at 2.37 to 2.42 Å. It was chosen for its initial-state shift.", "r²SCAN": 0.44, "HSE06": 0.45, "PBEsol": 0.44}, {"member": "H_i(-1)", "note": "The Mo is on or near a site of its own, 4.2 Å from the nearest part of the defect, and has 6 S at 2.36 to 2.74 Å. It was chosen for its initial-state shift.", "r²SCAN": -1.11, "HSE06": -1.25, "PBEsol": -1.02}], "agreement": {"margin": 0.1, "all methods": {"on_each_member's_sign": {"agree": 2, "disagree": 0}, "on_each_pair's_order": {"agree": 1, "disagree": 0}}, "HSE06 against r²SCAN": {"on_each_member's_sign": {"agree": 2, "disagree": 0}, "on_each_pair's_order": {"agree": 1, "disagree": 0}, "mean_difference": -0.065, "mean_absolute_difference_as_percent_of_the_mean_size": 9.7, "mean_absolute_difference_in_changes_between_members_as_percent_of_their_mean_size": 9.7}, "PBEsol against r²SCAN": {"on_each_member's_sign": {"agree": 2, "disagree": 0}, "on_each_pair's_order": {"agree": 1, "disagree": 0}, "mean_difference": 0.045, "mean_absolute_difference_as_percent_of_the_mean_size": 5.8, "mean_absolute_difference_in_changes_between_members_as_percent_of_their_mean_size": 5.8}}}]}